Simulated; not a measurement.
{"material": "P-3m1 HfS₂(0001) on P6₃mc BeO(11-20)", "family": "junctions of semiconductors and insulators", "design": {"substrate": "BeO", "film": "HfS2", "fit": 1}, "method": "One abrupt interface between two stoichiometric slabs in vacuum, at 0 K, with the film strained to the substrate. Indices are on the axes of each space group's standard setting. Each crystal was relaxed beforehand in r²SCAN+rVV10 in VASP. The learned potential PET-MAD ranked its faces and endings, and with D3 chose the arrangement, and but for magnetic metals and some other magnets set the film's thinning and inner displacements and each slab's far face, which DFT holds as they are. r²SCAN+rVV10 in our DFT code (PAW, 480 eV, dipole correction) relaxed up to 6 Å on each side of the interface, and the same atoms of each slab alone, for up to three pairs of endings. The values are those of the pair with the highest work of separation less the cost of its two cuts, which is the potential's less what the bare slabs gain in DFT. Band edges are those of the unstrained bulk crystals in HSE06, plus any spin–orbit shift from r²SCAN in VASP, lined up by the atoms' potentials in each slab's middle, and followed to the interface along any field there.", "check_against_measurements": {"summary": "The valence offsets were compared with published measurements on 103 pairs, whatever face was measured, and the conduction offsets on 40, many of them derived from measured gaps. They were 0.91 and 0.93 eV off (root mean square). Half of the valence offsets were within 0.38 eV, but 19 missed by over 1 eV, and the worst by 3.9 eV. Sorted afterwards, those with a face that is said to be made neutral by a partly filled plane, or with a warning of a field, did no better than predicting no change, and those with a gap of over 6 eV were about 1.2 eV off. The work and the dipole are unchecked. About a fifth of the library was added after this comparison: most of its magnets, ordered alloys and semimetals, every crystal of over 24 atoms, and those with Pr, Nd or a noble gas.", "properties": {"valence offset": {"bar": "missed, with a mean error in a change of 0.92 eV, against a bar of 0.35 and 1.76 for predicting no change", "least_change_taken_as_resolved": "0.95 eV"}, "conduction offset": {"bar": "missed, with a mean error in a change of 0.70 eV, against a bar of 0.35 and 1.42 for predicting no change", "least_change_taken_as_resolved": "0.95 eV"}}}, "warnings": ["Nothing tests how far the two crystals would react in time, or whether this interface could be grown. Other faces, endings or oxygen contents can give very different values."], "substrate": {"formula": "BeO", "space_group": "P6_3mc", "lattice_lengths_A": [2.689, 2.689, 4.366], "face": "(11-20)", "cells_in_the_ending": 1, "outer_planes_before_relaxing": "Be₂O₂, Be₂O₂ at 1.3 Å, Be₂O₂ at 2.7 Å", "on_the_relaxed_bare_face": "each element's outermost atom lies at a depth of 0.0 Å for O and 0.2 Å for Be", "hse06_gap_eV": 9.59, "r2scan_rvv10_gap_without_spin_orbit_coupling_eV": 8.51, "spin_orbit_coupling_included": false, "bare_ionisation_energy_eV": 8.56, "bare_electron_affinity_eV": -1.03}, "film": {"formula": "HfS2", "space_group": "P-3m1", "lattice_lengths_A": [3.63, 3.63, 5.885], "face": "(0001)", "cells_in_the_ending": 1, "outer_planes_before_relaxing": "S, Hf at 1.4 Å, S at 2.9 Å", "on_the_relaxed_bare_face": "each element's outermost atom lies at a depth of 0.0 Å for S and 1.4 Å for Hf", "note": "The lattice lengths are the unstrained crystal's, and the bare levels the strained film's.", "hse06_gap_eV": 1.85, "r2scan_rvv10_gap_without_spin_orbit_coupling_eV": 1.33, "spin_orbit_coupling_included": true, "bare_ionisation_energy_eV": 6.86, "bare_electron_affinity_eV": 5.01}, "fit": "7 cells of HfS₂(0001) on 4 of BeO(11-20), with [1-540] along [1-100], in 81.3 Å² and 276 atoms; the film is strained by +5.0% and −3.0% in the plane and −0.2% along its normal", "values": {"valence_offset_eV": 1.52, "conduction_offset_eV": -6.23, "work_of_separation_J_per_m2": 0.31, "shortest_distance_across_A": 2.91, "interface_dipole_eV": -0.18, "alignment": "straddling (type I), with the lower conduction edge in HfS₂ and the higher valence edge in HfS₂"}, "standard_errors": {}, "definitions": {"valence_offset_eV": "The film's valence edge less the substrate's.", "conduction_offset_eV": "The film's conduction edge less the substrate's.", "work_of_separation_J_per_m2": "The energy to part the interface into two relaxed slabs, with the film still strained.", "shortest_distance_across_A": "The shortest distance between an atom of the substrate and one of the film.", "interface_dipole_eV": "How far joining raises the film's levels against the substrate's, from where a common vacuum level puts them."}, "search": ["the learned potential PET-MAD, with D3's dispersion, relaxed 32 placings, and has a work of separation of 0.37 J/m² for this one", "BeO ends, before relaxing and in one cell of its face, in Be₂O₂, Be₂O₂ at 1.3 Å, Be₂O₂ at 2.7 Å", "HfS₂ ends, before relaxing and in one cell of its face, in S, Hf at 1.4 Å, S at 2.9 Å"], "other_endings": [], "bonding": "shortest distance across 2.91 Å (S–Be, the film's atom first); contacts within 1.17 times their covalent radii and 0.7 Å of both atoms' shortest: none", "structure": {"cell_A": [[0.0, 9.314, 0.0], [-8.732, -4.657, 0.0], [0.0, 0.0, 51.2]], "symbols": "Be Be O O Be Be O O Be Be O O Be Be O O Be Be O O Be Be O O Be Be O O Be Be O O Be Be O O Be Be O O Be Be O O Be Be O O Be Be O O Be Be O O Be Be O O Be Be O O Be Be O O Be Be O O Be Be O O Be Be O O Be Be O O Be Be O O Be Be O O Be Be O O Be Be O O Be Be O O Be Be O O Be Be O O Be Be O O Be Be O O Be Be O O Be Be O O Be Be O O Be Be O O Be Be O O Be Be O O Be Be O O Be Be O O Be Be O O Be Be O O Be Be O O Be Be O O Be Be O O Be Be O O Be Be O O Be Be O O Be Be O O Be Be O O S Hf S S Hf S S Hf S S Hf S S Hf S S Hf S S Hf S S Hf S S Hf S S Hf S S Hf S S Hf S S Hf S S Hf S S Hf S S Hf S S Hf S S Hf S S Hf S S Hf S S Hf S S Hf S S Hf S S Hf S S Hf S S Hf S S Hf S S Hf S", "substrate_atoms": 192, "positions_from_the_learned_potential_A": [[-0.11, 0.61, 6.87], [-2.29, 4.05, 6.87], [-1.61, 0.76, 6.69], [-3.79, 3.9, 6.69], [-8.73, -1.57, 7.95], [-2.18, 1.57, 7.95], [-1.65, 3.11, 7.98], [-3.83, 1.55, 7.98], [-0.0, 0.77, 9.36], [-2.19, 3.89, 9.36], [-1.65, 0.78, 9.34], [-3.83, 3.88, 9.34], [-0.0, 3.1, 10.68], [-2.18, 1.55, 10.68], [-1.65, 3.1, 10.68], [-3.83, 1.55, 10.68], [-0.0, 0.78, 12.02], [-2.18, 3.88, 12.02], [-1.65, 0.78, 12.02], [-3.83, 3.88, 12.02], [-0.0, 3.1, 13.37], [-2.18, 1.55, 13.37], [-1.65, 3.1, 13.37], [-3.83, 1.55, 13.37], [-0.0, 0.78, 14.71], [-2.18, 3.88, 14.71], [-1.65, 0.78, 14.71], [-3.83, 3.88, 14.71], [-0.0, 3.1, 16.05], [-2.18, 1.55, 16.05], [-1.65, 3.1, 16.05], [-3.83, 1.55, 16.05], [-0.0, 0.77, 17.4], [-2.18, 3.88, 17.4], [-1.65, 0.77, 17.39], [-3.83, 3.88, 17.39], [-0.0, 3.1, 18.71], [-2.19, 1.56, 18.72], [-1.65, 3.11, 18.73], [-3.83, 1.55, 18.73], [-0.0, 0.76, 20.12], [-2.19, 3.9, 20.11], [-1.65, 0.78, 20.1], [-3.83, 3.88, 20.09], [-0.12, 2.94, 21.18], [-2.29, 1.72, 21.24], [-1.62, 3.09, 21.37], [-3.8, 1.58, 21.38], [-0.11, 5.27, 6.87], [-2.29, -0.61, 6.87], [-1.61, 5.41, 6.69], [-3.79, -0.75, 6.69], [-8.73, 3.09, 7.95], [-2.18, 6.23, 7.95], [-1.65, 7.77, 7.98], [-3.83, 6.21, 7.98], [-0.0, 5.43, 9.36], [-2.19, -0.77, 9.36], [-1.65, 5.44, 9.34], [-3.83, -0.78, 9.34], [-0.0, 7.76, 10.68], [-2.18, 6.21, 10.68], [-1.65, 7.76, 10.68], [-3.83, 6.21, 10.68], [-0.0, 5.43, 12.02], [-2.18, -0.78, 12.02], [-1.65, 5.43, 12.02], [-3.83, -0.78, 12.02], [-0.0, 7.76, 13.37], [-2.18, 6.21, 13.37], [-1.65, 7.76, 13.37], [-3.83, 6.21, 13.37], [-0.0, 5.43, 14.71], [-2.18, -0.78, 14.71], [-1.65, 5.43, 14.71], [-3.83, -0.78, 14.71], [-0.0, 7.76, 16.05], [-2.18, 6.21, 16.05], [-1.65, 7.76, 16.05], [-3.83, 6.21, 16.05], [-0.0, 5.43, 17.4], [-2.18, -0.77, 17.4], [-1.65, 5.43, 17.39], [-3.83, -0.78, 17.39], [-0.0, 7.76, 18.72], [-2.19, 6.21, 18.71], [-1.65, 7.77, 18.73], [-3.83, 6.2, 18.73], [-8.73, 0.76, 20.12], [-2.18, -0.76, 20.13], [-1.64, 5.43, 20.08], [-3.83, -0.78, 20.09], [-0.1, 7.6, 21.24], [-2.29, 6.37, 21.19], [-1.61, 7.73, 21.38], [-3.79, 6.22, 21.37], [-4.47, 5.27, 6.87], [-6.66, -0.61, 6.87], [-5.98, 5.41, 6.69], [-8.16, -0.75, 6.69], [-4.36, -1.57, 7.95], [-6.55, -3.09, 7.95], [-6.01, -1.55, 7.98], [-8.19, -3.11, 7.98], [-4.37, 5.43, 9.36], [-6.55, -0.77, 9.36], [-6.02, 5.44, 9.34], [-8.2, -0.78, 9.34], [-4.37, -1.55, 10.68], [-6.55, -3.1, 10.68], [-6.02, -1.55, 10.68], [-8.2, -3.1, 10.68], [-4.37, 5.43, 12.02], [-6.55, -0.78, 12.02], [-6.02, 5.43, 12.02], [-8.2, -0.78, 12.02], [-4.37, -1.55, 13.37], [-6.55, -3.1, 13.37], [-6.02, -1.55, 13.37], [-8.2, -3.1, 13.37], [-4.37, 5.43, 14.71], [-6.55, -0.78, 14.71], [-6.02, 5.43, 14.71], [-8.2, -0.78, 14.71], [-4.37, -1.55, 16.05], [-6.55, -3.1, 16.05], [-6.02, -1.55, 16.05], [-8.2, -3.1, 16.05], [-4.37, 5.43, 17.39], [-6.55, -0.77, 17.39], [-6.01, 5.43, 17.39], [-8.2, -0.77, 17.39], [-4.37, -1.56, 18.72], [-6.55, -3.1, 18.71], [-6.01, -1.55, 18.73], [-8.2, -3.11, 18.73], [-4.37, 5.41, 20.12], [-6.54, -0.76, 20.12], [-6.02, 5.43, 20.09], [-8.19, -0.77, 20.08], [-4.47, -1.72, 21.2], [-6.67, -2.93, 21.19], [-5.97, -1.58, 21.37], [-8.17, -3.07, 21.37], [-4.47, 0.61, 6.87], [-6.66, 4.05, 6.87], [-5.98, 0.76, 6.69], [-8.16, 3.9, 6.69], [-4.36, 3.09, 7.95], [-6.55, 1.57, 7.95], [-6.01, 3.11, 7.98], [-8.19, 1.55, 7.98], [-4.37, 0.77, 9.36], [-6.55, 3.89, 9.36], [-6.02, 0.78, 9.34], [-8.2, 3.88, 9.34], [-4.37, 3.1, 10.68], [-6.55, 1.55, 10.68], [-6.02, 3.1, 10.68], [-8.2, 1.55, 10.68], [-4.37, 0.78, 12.02], [-6.55, 3.88, 12.02], [-6.02, 0.78, 12.02], [-8.2, 3.88, 12.02], [-4.37, 3.1, 13.37], [-6.55, 1.55, 13.37], [-6.02, 3.1, 13.37], [-8.2, 1.55, 13.37], [-4.37, 0.78, 14.71], [-6.55, 3.88, 14.71], [-6.02, 0.78, 14.71], [-8.2, 3.88, 14.71], [-4.37, 3.1, 16.05], [-6.55, 1.55, 16.05], [-6.02, 3.1, 16.05], [-8.2, 1.55, 16.05], [-4.37, 0.77, 17.4], [-6.55, 3.88, 17.4], [-6.01, 0.78, 17.39], [-8.2, 3.88, 17.39], [-4.37, 3.1, 18.72], [-6.55, 1.56, 18.72], [-6.02, 3.11, 18.73], [-8.2, 1.55, 18.73], [-4.36, 0.76, 20.13], [-6.55, 3.89, 20.12], [-6.01, 0.78, 20.09], [-8.2, 3.88, 20.1], [-4.48, 2.95, 21.21], [-6.65, 1.71, 21.23], [-5.99, 3.08, 21.38], [-8.16, 1.57, 21.38], [-8.56, -4.06, 44.51], [-0.25, 2.62, 43.09], [-1.94, 1.32, 41.68], [-8.63, -3.93, 38.66], [-0.33, 2.76, 37.24], [-2.01, 1.46, 35.82], [-8.63, -3.93, 32.79], [-0.33, 2.76, 31.37], [-2.01, 1.46, 29.95], [-8.69, -3.81, 26.94], [-0.39, 2.88, 25.54], [-2.05, 1.58, 24.11], [-6.06, 2.59, 44.51], [-6.49, 4.61, 43.09], [-8.17, 3.32, 41.68], [-6.13, 2.73, 38.66], [-6.56, 4.75, 37.24], [-8.24, 3.45, 35.82], [-6.13, 2.73, 32.79], [-6.56, 4.75, 31.37], [-8.24, 3.45, 29.95], [-6.2, 2.84, 26.91], [-6.62, 4.88, 25.52], [-8.31, 3.6, 24.08], [-1.07, 6.58, 44.51], [-1.5, -0.71, 43.09], [-3.18, 7.31, 41.68], [-1.14, 6.72, 38.66], [-1.57, -0.57, 37.24], [-3.25, 7.44, 35.82], [-1.14, 6.72, 32.79], [-1.57, -0.57, 31.37], [-3.25, 7.44, 29.95], [-1.19, 6.84, 26.92], [-1.64, -0.44, 25.53], [-3.34, -1.72, 24.13], [-3.57, -0.07, 44.51], [-4.0, 1.95, 43.09], [-5.68, 0.66, 41.68], [-3.64, 0.06, 38.66], [-4.07, 2.09, 37.24], [-5.75, 0.79, 35.82], [-3.64, 0.06, 32.79], [-4.07, 2.09, 31.37], [-5.75, 0.79, 29.95], [-3.7, 0.21, 26.94], [-4.14, 2.22, 25.49], [-5.81, 0.9, 24.08], [-7.31, -0.74, 44.51], [-7.74, 1.29, 43.09], [-0.69, 4.65, 41.68], [-7.38, -0.6, 38.66], [-7.81, 1.43, 37.24], [-0.76, 4.78, 35.82], [-7.38, -0.6, 32.79], [-7.81, 1.43, 31.37], [-0.76, 4.78, 29.95], [-7.45, -0.45, 26.94], [-7.88, 1.55, 25.47], [-0.84, 4.9, 24.08], [-2.32, 3.26, 44.51], [-2.75, 5.28, 43.09], [-4.43, 3.99, 41.68], [-2.39, 3.39, 38.66], [-2.82, 5.42, 37.24], [-4.5, 4.12, 35.82], [-2.39, 3.39, 32.79], [-2.82, 5.42, 31.37], [-4.5, 4.12, 29.95], [-2.46, 3.51, 26.93], [-2.88, 5.54, 25.51], [-4.56, 4.25, 24.08], [-4.81, 5.92, 44.51], [-5.24, -1.37, 43.09], [-6.93, -2.67, 41.68], [-4.88, 6.05, 38.66], [-5.32, -1.24, 37.24], [-7.0, -2.53, 35.82], [-4.88, 6.05, 32.79], [-5.32, -1.24, 31.37], [-7.0, -2.53, 29.95], [-4.94, 6.17, 26.94], [-5.38, -1.1, 25.55], [-7.06, -2.4, 24.15]], "relaxed_positions_A": [[-0.11, 0.61, 6.87], [-2.29, 4.05, 6.87], [-1.61, 0.76, 6.69], [-3.79, 3.9, 6.69], [-8.73, -1.57, 7.95], [-2.18, 1.57, 7.95], [-1.65, 3.11, 7.98], [-3.83, 1.55, 7.98], [-0.0, 0.77, 9.36], [-2.19, 3.89, 9.36], [-1.65, 0.78, 9.34], [-3.83, 3.88, 9.34], [-0.0, 3.1, 10.68], [-2.18, 1.55, 10.68], [-1.65, 3.1, 10.68], [-3.83, 1.55, 10.68], [-0.0, 0.78, 12.02], [-2.18, 3.88, 12.02], [-1.65, 0.78, 12.02], [-3.83, 3.88, 12.02], [-0.0, 3.1, 13.37], [-2.18, 1.55, 13.37], [-1.65, 3.1, 13.37], [-3.83, 1.55, 13.37], [-0.0, 0.78, 14.71], [-2.18, 3.88, 14.71], [-1.65, 0.78, 14.71], [-3.83, 3.88, 14.71], [-0.0, 3.1, 16.05], [-2.18, 1.55, 16.05], [-1.65, 3.1, 16.05], [-3.83, 1.55, 16.05], [-0.0, 0.78, 17.4], [-2.18, 3.88, 17.4], [-1.65, 0.78, 17.4], [-3.83, 3.88, 17.4], [-0.0, 3.1, 18.72], [-2.19, 1.55, 18.73], [-1.65, 3.11, 18.73], [-3.84, 1.55, 18.74], [-0.0, 0.76, 20.13], [-2.19, 3.9, 20.12], [-1.65, 0.78, 20.11], [-3.84, 3.88, 20.1], [-0.12, 2.95, 21.2], [-2.29, 1.71, 21.24], [-1.62, 3.09, 21.38], [-3.8, 1.58, 21.39], [-0.11, 5.27, 6.87], [-2.29, -0.61, 6.87], [-1.61, 5.41, 6.69], [-3.79, -0.75, 6.69], [-8.73, 3.09, 7.95], [-2.18, 6.23, 7.95], [-1.65, 7.77, 7.98], [-3.83, 6.21, 7.98], [-0.0, 5.43, 9.36], [-2.19, -0.77, 9.36], [-1.65, 5.44, 9.34], [-3.83, -0.78, 9.34], [-0.0, 7.76, 10.68], [-2.18, 6.21, 10.68], [-1.65, 7.76, 10.68], [-3.83, 6.21, 10.68], [-0.0, 5.43, 12.02], [-2.18, -0.78, 12.02], [-1.65, 5.43, 12.02], [-3.83, -0.78, 12.02], [-0.0, 7.76, 13.37], [-2.18, 6.21, 13.37], [-1.65, 7.76, 13.37], [-3.83, 6.21, 13.37], [-0.0, 5.43, 14.71], [-2.18, -0.78, 14.71], [-1.65, 5.43, 14.71], [-3.83, -0.78, 14.71], [-0.0, 7.76, 16.05], [-2.18, 6.21, 16.05], [-1.65, 7.76, 16.05], [-3.83, 6.21, 16.05], [0.0, 5.43, 17.4], [-2.18, -0.78, 17.4], [-1.65, 5.43, 17.39], [-3.83, -0.78, 17.4], [-0.0, 7.76, 18.73], [-2.18, 6.21, 18.72], [-1.65, 7.77, 18.74], [-3.84, 6.2, 18.73], [-8.73, 0.76, 20.13], [-2.18, -0.76, 20.14], [-1.65, 5.43, 20.09], [-3.83, -0.78, 20.1], [-0.1, 7.6, 21.25], [-2.29, 6.37, 21.21], [-1.61, 7.73, 21.39], [-3.8, 6.22, 21.38], [-4.47, 5.27, 6.87], [-6.66, -0.61, 6.87], [-5.98, 5.41, 6.69], [-8.16, -0.75, 6.69], [-4.36, -1.57, 7.95], [-6.55, -3.09, 7.95], [-6.01, -1.55, 7.98], [-8.19, -3.11, 7.98], [-4.37, 5.43, 9.36], [-6.55, -0.77, 9.36], [-6.02, 5.44, 9.34], [-8.2, -0.78, 9.34], [-4.37, -1.55, 10.68], [-6.55, -3.1, 10.68], [-6.02, -1.55, 10.68], [-8.2, -3.1, 10.68], [-4.37, 5.43, 12.02], [-6.55, -0.78, 12.02], [-6.02, 5.43, 12.02], [-8.2, -0.78, 12.02], [-4.37, -1.55, 13.37], [-6.55, -3.1, 13.37], [-6.02, -1.55, 13.37], [-8.2, -3.1, 13.37], [-4.37, 5.43, 14.71], [-6.55, -0.78, 14.71], [-6.02, 5.43, 14.71], [-8.2, -0.78, 14.71], [-4.37, -1.55, 16.05], [-6.55, -3.1, 16.05], [-6.02, -1.55, 16.05], [-8.2, -3.1, 16.05], [-4.37, 5.43, 17.4], [-6.55, -0.78, 17.4], [-6.02, 5.43, 17.39], [-8.2, -0.77, 17.39], [-4.37, -1.55, 18.72], [-6.55, -3.1, 18.72], [-6.02, -1.55, 18.73], [-8.2, -3.11, 18.74], [-4.37, 5.41, 20.12], [-6.54, -0.76, 20.13], [-6.02, 5.43, 20.1], [-8.2, -0.78, 20.09], [-4.47, -1.72, 21.22], [-6.66, -2.94, 21.21], [-5.97, -1.58, 21.38], [-8.17, -3.08, 21.38], [-4.47, 0.61, 6.87], [-6.66, 4.05, 6.87], [-5.98, 0.76, 6.69], [-8.16, 3.9, 6.69], [-4.36, 3.09, 7.95], [-6.55, 1.57, 7.95], [-6.01, 3.11, 7.98], [-8.19, 1.55, 7.98], [-4.37, 0.77, 9.36], [-6.55, 3.89, 9.36], [-6.02, 0.78, 9.34], [-8.2, 3.88, 9.34], [-4.37, 3.1, 10.68], [-6.55, 1.55, 10.68], [-6.02, 3.1, 10.68], [-8.2, 1.55, 10.68], [-4.37, 0.78, 12.02], [-6.55, 3.88, 12.02], [-6.02, 0.78, 12.02], [-8.2, 3.88, 12.02], [-4.37, 3.1, 13.37], [-6.55, 1.55, 13.37], [-6.02, 3.1, 13.37], [-8.2, 1.55, 13.37], [-4.37, 0.78, 14.71], [-6.55, 3.88, 14.71], [-6.02, 0.78, 14.71], [-8.2, 3.88, 14.71], [-4.37, 3.1, 16.05], [-6.55, 1.55, 16.05], [-6.02, 3.1, 16.05], [-8.2, 1.55, 16.05], [-4.37, 0.78, 17.4], [-6.55, 3.88, 17.4], [-6.02, 0.78, 17.4], [-8.2, 3.88, 17.4], [-4.37, 3.1, 18.72], [-6.55, 1.56, 18.73], [-6.02, 3.11, 18.74], [-8.2, 1.55, 18.74], [-4.36, 0.76, 20.14], [-6.55, 3.89, 20.13], [-6.01, 0.78, 20.1], [-8.2, 3.88, 20.11], [-4.48, 2.95, 21.23], [-6.65, 1.7, 21.24], [-5.99, 3.08, 21.39], [-8.16, 1.57, 21.39], [-8.56, -4.07, 44.54], [-0.25, 2.61, 43.11], [-1.94, 1.32, 41.7], [-8.63, -3.93, 38.69], [-0.33, 2.75, 37.26], [-2.01, 1.45, 35.84], [-8.63, -3.93, 32.81], [-0.33, 2.75, 31.39], [-2.01, 1.45, 29.97], [-8.69, -3.81, 26.99], [-0.39, 2.89, 25.58], [-2.05, 1.58, 24.14], [-6.06, 2.59, 44.54], [-6.49, 4.61, 43.11], [-8.17, 3.32, 41.7], [-6.13, 2.72, 38.69], [-6.56, 4.75, 37.26], [-8.24, 3.45, 35.84], [-6.13, 2.72, 32.81], [-6.56, 4.75, 31.39], [-8.24, 3.45, 29.97], [-6.19, 2.84, 26.95], [-6.62, 4.88, 25.56], [-8.31, 3.61, 24.11], [-1.07, 6.58, 44.54], [-1.5, -0.71, 43.11], [-3.18, 7.31, 41.7], [-1.14, 6.71, 38.69], [-1.57, -0.57, 37.26], [-3.25, 7.44, 35.84], [-1.14, 6.71, 32.81], [-1.57, -0.57, 31.39], [-3.25, 7.44, 29.97], [-1.19, 6.84, 26.96], [-1.64, -0.44, 25.57], [-3.33, -1.72, 24.16], [-3.57, -0.07, 44.54], [-4.0, 1.95, 43.11], [-5.68, 0.65, 41.7], [-3.64, 0.06, 38.69], [-4.07, 2.09, 37.26], [-5.75, 0.79, 35.84], [-3.64, 0.06, 32.81], [-4.07, 2.09, 31.39], [-5.75, 0.79, 29.97], [-3.7, 0.22, 26.98], [-4.13, 2.22, 25.52], [-5.81, 0.9, 24.11], [-7.31, -0.74, 44.54], [-7.74, 1.28, 43.11], [-0.69, 4.65, 41.7], [-7.38, -0.61, 38.69], [-7.81, 1.42, 37.26], [-0.76, 4.78, 35.84], [-7.38, -0.61, 32.81], [-7.81, 1.42, 31.39], [-0.76, 4.78, 29.97], [-7.45, -0.44, 26.98], [-7.87, 1.56, 25.51], [-0.83, 4.9, 24.12], [-2.32, 3.25, 44.54], [-2.75, 5.27, 43.11], [-4.43, 3.98, 41.7], [-2.39, 3.39, 38.69], [-2.82, 5.41, 37.26], [-4.5, 4.11, 35.84], [-2.39, 3.39, 32.81], [-2.82, 5.41, 31.39], [-4.5, 4.11, 29.97], [-2.46, 3.52, 26.97], [-2.88, 5.55, 25.54], [-4.55, 4.25, 24.11], [-4.81, 5.91, 44.54], [-5.24, -1.38, 43.11], [-6.93, -2.67, 41.7], [-4.88, 6.05, 38.69], [-5.32, -1.24, 37.26], [-7.0, -2.54, 35.84], [-4.88, 6.05, 32.81], [-5.32, -1.24, 31.39], [-7.0, -2.54, 29.97], [-4.94, 6.17, 26.98], [-5.38, -1.1, 25.59], [-7.06, -2.4, 24.19]], "largest_force_eV_per_A": 0.014}, "run_times": ["structure search with the learned potential PET-MAD and D3 (276 atoms): 698 s on 16 vCPUs (AMD EPYC).", "r²SCAN+rVV10 potentials and edges of a bulk crystal in our DFT code, 2 runs (3 to 4 atoms): 3 to 5 s each on 16 vCPUs (AMD EPYC).", "HSE06 band edges of a bulk crystal in our DFT code, 2 runs (3 to 4 atoms): 4 to 8 s each on 16 vCPUs (AMD EPYC).", "r²SCAN+rVV10 relaxation of a slab in our DFT code, 3 runs (84 to 276 atoms): 35 to 324 s each on 16 vCPUs (AMD EPYC, Intel Xeon).", "r²SCAN+rVV10 single point of a slab in our DFT code (276 atoms): 702 s on 60 vCPUs (Intel Xeon).", "r²SCAN+rVV10 single point of a slab in our DFT code, 2 runs (84 to 192 atoms): 97 to 105 s each on 16 vCPUs (AMD EPYC, Intel Xeon)."]}